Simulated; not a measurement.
{"material": "P6₃/mmc NiSb(0001) on P6₃/mmc YSF(0001)", "family": "metals on semiconductors and insulators", "design": {"substrate": "YSF", "film": "NiSb", "fit": 1}, "method": "One abrupt interface between two stoichiometric slabs in vacuum, at 0 K, with the film strained to the substrate. Indices are on the axes of each space group's standard setting. Each crystal was relaxed beforehand in r²SCAN+rVV10 in VASP. The learned potential PET-MAD ranked its faces and endings, and with D3 chose the arrangement, and but for magnetic metals and some other magnets set the film's thinning and inner displacements and each slab's far face, which DFT holds as they are. r²SCAN+rVV10 in our DFT code (PAW, 480 eV, dipole correction) relaxed up to 6 Å on each side of the interface, and the same atoms of each slab alone, for up to three pairs of endings. The values are those of the pair with the highest work of separation less the cost of its two cuts, which is the potential's less what the bare slabs gain in DFT. Band edges are those of the unstrained bulk crystals in HSE06, plus any spin–orbit shift from r²SCAN in VASP, lined up by the atoms' potentials in each slab's middle, and followed to the interface along any field there.", "check_against_measurements": {"summary": "The barriers were compared with published measurements on 249 pairs, whatever face was measured and with a pair's two barriers related by its measured gap, and were 0.45 eV off for electrons and 0.53 for holes (root mean square), with the largest misses on wide gaps. Their differences between two substrates under one metal beat predicting none, though for electrons only narrowly without the gaps of over 5 eV, but those between two metals on one substrate didn't: they were 0.44 eV off against 0.38, though 70% of those measured at 0.2 eV or more had the right sign. The works were compared with those of 62 pairs, mostly from liquid drops on ceramics or glass and then raised by 28% (the median by which the solid metals' calculated surface energies exceed their liquids' measured surface tensions), and were 0.76 J/m² too high on average, most of all on nitrides, SiC and diamond, and their differences were worse than predicting none (1.04 against 0.54 J/m²). The dipole is unchecked. Where two metals' barriers were calculated to differ by 0.65 eV or more, the measured difference was typically a third of that, so a ranking of metals is the calculation's, and may not hold in real contacts. The 25 electron barriers that were calculated at 0.6 eV or less, with 1.5 eV or more for holes, were 0.5 eV too low on average. About a fifth of the library was added after this comparison: most of its magnets, ordered alloys and semimetals, every crystal of over 24 atoms, and those with Pr, Nd or a noble gas. Eleven electron barriers with those metals, seven of them Cr's, were then 0.77 eV off, or 0.43 without Cr on BN, which was 2.2 eV too low. Three more were stopped unfinished.", "properties": {"electron barrier": {"bar": "missed, with an error in a change of substrate of 0.63 eV, against a bar of 0.40 and 1.31 for predicting no change", "least_change_taken_as_resolved": "0.65 eV"}, "hole barrier": {"bar": "missed, with an error in a change of substrate of 0.80 eV, against a bar of 0.40 and 1.71 for predicting no change", "least_change_taken_as_resolved": "0.8 eV"}}, "failed": {"a barrier's change between two metals on one substrate": "an error of 0.44 eV, against a bar of 0.40 and 0.38 for predicting no change", "work of separation": "an error in a change of 1.04 J/m², against a bar of 0.45 and 0.54 for predicting no change"}}, "known_limit": "Against measurements of liquid metals on crystals with a gap, this method's works of separation did worse than predicting no change. They are those of ideal, clean faces, and can be many times the measured ones, above all on diamond, SiC and nitrides.", "warnings": ["Nothing tests how far the two crystals would react in time, or whether this interface could be grown. Other faces, endings or oxygen contents can give very different values."], "caution": "Some of these results are doubtful; see the notes after them.", "substrate": {"formula": "YSF", "space_group": "P6_3/mmc", "lattice_lengths_A": [4.027, 4.027, 16.708], "face": "(0001)", "cells_in_the_ending": 2, "outer_planes_before_relaxing": "YF₂, S₂ at 2.7 Å", "on_the_relaxed_bare_face": "each element's outermost atom lies at a depth of 0.0 Å for F, 1.0 Å for Y and 2.8 Å for S", "hse06_gap_eV": 3.53, "r2scan_rvv10_gap_without_spin_orbit_coupling_eV": 2.94, "spin_orbit_coupling_included": true, "bare_ionisation_energy_eV": 7.39, "bare_electron_affinity_eV": 3.86}, "film": {"formula": "NiSb", "space_group": "P6_3/mmc", "lattice_lengths_A": [3.915, 3.915, 5.102], "face": "(0001)", "cells_in_the_ending": 1, "outer_planes_before_relaxing": "Ni, Sb at 1.3 Å, Ni at 2.6 Å", "on_the_relaxed_bare_face": "each element's outermost atom lies at a depth of 0.0 Å for Ni and 0.9 Å for Sb", "note": "The lattice lengths are the unstrained crystal's, and the bare levels the strained film's.", "bare_work_function_eV": 4.53}, "fit": "2 cells of NiSb(0001) on 2 of YSF(0001), with [11-20] along [1-210], in 28.1 Å² and 56 atoms; the film is strained by +2.9% and +2.9% in the plane and −2.3% along its normal", "values": {"electron_barrier_eV": 0.79, "hole_barrier_eV": 2.74, "work_of_separation_J_per_m2": 1.02, "shortest_distance_across_A": 1.92, "interface_dipole_eV": -0.12}, "standard_errors": {}, "definitions": {"electron_barrier_eV": "The substrate's conduction edge less the Fermi level.", "hole_barrier_eV": "The Fermi level less the substrate's valence edge.", "work_of_separation_J_per_m2": "The energy to part the interface into two relaxed slabs, with the film still strained.", "shortest_distance_across_A": "The shortest distance between an atom of the substrate and one of the film.", "interface_dipole_eV": "How far joining raises the film's levels against the substrate's, from where a common vacuum level puts them."}, "search": ["the learned potential PET-MAD, with D3's dispersion, relaxed 32 placings of 2 pairs of endings, and has a work of separation of 1.20 J/m² for this one", "YSF(0001) is made neutral by a partly filled outer plane, and ends, before relaxing and in 2 cells of its face, in YF₂, S₂ at 2.7 Å", "NiSb ends, before relaxing and in one cell of its face, in Ni, Sb at 1.3 Å, Ni at 2.6 Å"], "other_endings": ["in the same DFT with NiSb ending in Sb, Ni at 1.3 Å, Sb at 2.6 Å, which ranks 0.65 J/m² behind: electron barrier 1.67 eV, hole barrier 1.86 eV, dipole −0.67 eV and work of separation 0.35 J/m², with a bare work function of 4.86 eV for NiSb and Sb–F nearest across (its joined cell's furthest atom, of Y, moved 2.55 Å; less sure, for a rearranged joined cell and a rearranged bare slab)"], "bonding": "shortest distance across 1.92 Å (Ni–F, the film's atom first); contacts within 1.17 times their covalent radii and 0.7 Å of both atoms' shortest: Ni–F 7.1 per nm² at 1.92–1.96 Å, Sb–Y 3.6 per nm² at 3.33 Å", "structure": {"cell_A": [[2.013, 3.487, 0.0], [-6.04, 3.487, 0.0], [0.0, 0.0, 51.2]], "symbols": "F Y F S S Y Y S S Y F F Y F F S S Y Y S S Y F F Y F F S S Y Y S S Y F F Sb Ni Sb Ni Sb Ni Sb Ni Sb Ni Sb Ni Sb Ni Sb Ni Sb Ni Sb Ni", "substrate_atoms": 36, "positions_from_the_learned_potential_A": [[-0.24, 0.14, 6.83], [-4.26, 4.78, 7.13], [-4.24, 2.47, 6.76], [0.03, 4.63, 9.7], [-4.04, 4.66, 9.64], [1.96, 3.52, 11.16], [-1.96, 3.45, 11.07], [0.0, 2.32, 12.56], [-2.01, 5.81, 12.56], [0.0, 2.32, 15.3], [0.0, 0.0, 15.3], [-2.01, 1.16, 15.3], [-2.01, 5.81, 15.3], [-2.01, 3.49, 15.3], [-4.03, 4.65, 15.3], [0.0, 2.32, 18.03], [-2.01, 5.81, 18.03], [0.0, 0.0, 19.47], [-2.01, 3.49, 19.47], [-2.01, 1.16, 20.91], [-4.03, 4.65, 20.91], [-2.01, 1.16, 23.65], [0.0, 0.0, 23.65], [0.0, 2.32, 23.65], [-4.03, 4.65, 23.65], [-2.01, 3.49, 23.65], [-2.01, 5.81, 23.65], [-0.06, 4.67, 26.45], [-3.94, 4.59, 26.4], [2.01, 3.48, 27.72], [-1.97, 3.46, 27.95], [0.1, 2.26, 29.29], [-2.12, 5.87, 29.37], [-4.12, 4.7, 31.16], [-2.32, 3.67, 31.62], [-3.89, 6.89, 31.6], [-2.13, 1.23, 44.44], [-2.13, 3.56, 43.3], [-0.11, 2.4, 42.14], [-2.13, 3.56, 40.8], [-2.13, 1.24, 39.58], [-2.13, 3.56, 38.34], [-0.12, 2.4, 37.1], [-2.11, 3.55, 35.87], [-2.13, 1.23, 34.48], [-2.17, 3.58, 33.51], [-4.14, 4.72, 44.44], [-0.11, 0.07, 43.3], [-4.14, 2.4, 42.14], [-0.12, 0.07, 40.8], [-4.14, 4.72, 39.58], [-0.12, 0.07, 38.34], [-4.13, 2.39, 37.11], [-0.13, 0.08, 35.88], [-4.15, 4.72, 34.57], [-0.08, 0.05, 33.54]], "relaxed_positions_A": [[-0.24, 0.14, 6.83], [-4.26, 4.78, 7.13], [-4.24, 2.47, 6.76], [0.03, 4.63, 9.7], [-4.04, 4.66, 9.64], [1.96, 3.52, 11.16], [-1.96, 3.45, 11.07], [0.0, 2.32, 12.56], [-2.01, 5.81, 12.56], [0.0, 2.32, 15.3], [0.0, 0.0, 15.3], [-2.01, 1.16, 15.3], [-2.01, 5.81, 15.3], [-2.01, 3.49, 15.3], [-4.03, 4.65, 15.3], [0.0, 2.32, 18.03], [-2.01, 5.81, 18.03], [0.0, 0.0, 19.47], [-2.01, 3.49, 19.47], [-2.01, 1.16, 20.91], [-4.03, 4.65, 20.91], [-2.01, 1.16, 23.65], [0.0, 0.0, 23.65], [0.0, 2.32, 23.65], [-4.03, 4.65, 23.65], [-2.01, 3.49, 23.65], [-2.01, 5.81, 23.65], [-0.07, 4.69, 26.42], [-3.95, 4.6, 26.36], [2.0, 3.5, 27.7], [-1.98, 3.47, 27.96], [0.1, 2.27, 29.24], [-2.13, 5.88, 29.33], [-4.16, 4.73, 31.19], [-2.36, 3.69, 31.54], [-3.95, 6.93, 31.51], [-2.12, 1.23, 44.38], [-2.12, 3.55, 43.24], [-0.11, 2.39, 42.08], [-2.12, 3.55, 40.74], [-2.12, 1.23, 39.53], [-2.12, 3.55, 38.28], [-0.12, 2.4, 37.01], [-2.11, 3.55, 35.81], [-2.11, 1.22, 34.41], [-2.14, 3.56, 33.43], [-4.14, 4.71, 44.38], [-0.11, 0.06, 43.24], [-4.13, 2.39, 42.08], [-0.11, 0.06, 40.74], [-4.14, 4.72, 39.53], [-0.11, 0.07, 38.28], [-4.12, 2.38, 37.03], [-0.13, 0.08, 35.83], [-4.13, 4.71, 34.52], [-0.05, 0.03, 33.47]], "largest_force_eV_per_A": 0.055}, "notes_on_the_results": {"warnings": ["YSF's bare levels, and so the dipole, are those of its partly filled plane, and may be far from a real surface's. So may the line-up, where the crystals hardly bond.", "The joined cell has rearranged, moving an atom of Y in YSF by 2.5 Å, and another search could end elsewhere.", "Alone, the slab of YSF has rearranged, moving an atom of Y by 2.5 Å, much as in the joined cell. Its bare levels are that slab's, and the work is measured against it."]}, "run_times": ["structure search with the learned potential PET-MAD and D3 (56 atoms): 172 s on 16 vCPUs (AMD EPYC).", "r²SCAN+rVV10 potentials and edges of a bulk crystal in our DFT code (12 atoms): 7 s on 16 vCPUs (AMD EPYC).", "HSE06 band edges of a bulk crystal in our DFT code (12 atoms): 9 s on 16 vCPUs (AMD EPYC).", "r²SCAN+rVV10 relaxation of a slab in our DFT code, 5 runs (20 to 56 atoms): 27 to 480 s each on 16 vCPUs (Intel Xeon).", "r²SCAN+rVV10 single point of a slab in our DFT code, 5 runs (20 to 56 atoms): 28 to 203 s each on 16 vCPUs (Intel Xeon)."]}